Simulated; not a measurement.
{"material": "RuGa", "structure_type": "space group Pm-3m", "space_group": "Pm-3m (221)", "method": "Plane-wave PAW DFT in our DFT code, on a perfect, fully ordered crystal. r²SCAN, PBEsol and RPBE each relaxed it at 0 K within its space group, and searched its primitive cell for a lower electronic or magnetic state. Each keeps its own lattice. The main method is r²SCAN, whose lattice and moments any further method takes, with no such search. Spin–orbit coupling is left out unless it's named. The values are thermal means at 295 K over the interpolated bands' Fermi surface, of both spins. ρλ is the resistivity times the mean free path if every state has the same path, and at equal specularity and reflection a lower one usually means that walls and grain boundaries cost less. Its mean is that of the mean conductivity. The ballistic conductance is per area of the named plane. Sheets are counted in the double-zone scheme where the space group sticks bands together. VASP's values are at 0 K, by linear tetrahedra on its own bands. A separate HSE06 run did search for a lower state, and the doubts give its result. These values have no lab check of their own.", "conventional_cell_by_method": {"r²SCAN": {"a_A": 2.9985}, "PBEsol": {"a_A": 2.9902}, "RPBE": {"a_A": 3.0482}}, "primitive_cell_in_r²SCAN": {"vectors_A": [[2.9985, 0.0, 0.0], [0.0, 2.9985, 0.0], [0.0, 0.0, 2.9985]], "fractional_sites": [["Ru", 0.0, 0.0, 0.0], ["Ga", 0.5, 0.5, 0.5]]}, "doubts": ["Some of these results are doubtful; see the notes after them."], "by_method": {"r²SCAN": {"rho_lambda_1e-16_ohm_m2": 5.83, "ballistic_conductance_1e15_S_m2": {"(001)": 1.23, "(110)": 1.3, "(111)": 1.31, "mean over all planes": 1.29}, "area_of_both_spins_per_A2": 52.4, "mean_speed_1e5_m_s": 6.89, "states_per_eV_and_atom": 0.878}, "PBEsol": {"rho_lambda_1e-16_ohm_m2": 5.69, "ballistic_conductance_1e15_S_m2": {"(001)": 1.27, "(110)": 1.33, "(111)": 1.33, "mean over all planes": 1.32}, "area_of_both_spins_per_A2": 53.7, "mean_speed_1e5_m_s": 6.63, "states_per_eV_and_atom": 0.906}, "RPBE": {"rho_lambda_1e-16_ohm_m2": 5.9, "ballistic_conductance_1e15_S_m2": {"(001)": 1.22, "(110)": 1.28, "(111)": 1.29, "mean over all planes": 1.27}, "area_of_both_spins_per_A2": 51.8, "mean_speed_1e5_m_s": 6.25, "states_per_eV_and_atom": 0.997}, "r²SCAN with spin–orbit coupling": {"rho_lambda_1e-16_ohm_m2": 5.93, "ballistic_conductance_1e15_S_m2": {"(001)": 1.22, "(110)": 1.27, "(111)": 1.28, "mean over all planes": 1.26}, "area_of_both_spins_per_A2": 51.5, "mean_speed_1e5_m_s": 6.81, "states_per_eV_and_atom": 0.87}, "LAK": {"rho_lambda_1e-16_ohm_m2": 5.86, "ballistic_conductance_1e15_S_m2": {"(001)": 1.22, "(110)": 1.29, "(111)": 1.3, "mean over all planes": 1.28}, "area_of_both_spins_per_A2": 52.1, "mean_speed_1e5_m_s": 6.97, "states_per_eV_and_atom": 0.875}, "TASK": {"rho_lambda_1e-16_ohm_m2": 5.85, "ballistic_conductance_1e15_S_m2": {"(001)": 1.23, "(110)": 1.3, "(111)": 1.3, "mean over all planes": 1.28}, "area_of_both_spins_per_A2": 52.3, "mean_speed_1e5_m_s": 7.29, "states_per_eV_and_atom": 0.834}, "HSE06": {"rho_lambda_1e-16_ohm_m2": 6.19, "ballistic_conductance_1e15_S_m2": {"(001)": 1.15, "(110)": 1.22, "(111)": 1.25, "mean over all planes": 1.21}, "area_of_both_spins_per_A2": 49.4, "mean_speed_1e5_m_s": 8.44, "states_per_eV_and_atom": 0.8}, "r²SCAN in VASP": {"rho_lambda_1e-16_ohm_m2": 5.82, "ballistic_conductance_1e15_S_m2": {"(001)": 1.24, "(110)": 1.29, "(111)": 1.3, "mean over all planes": 1.29}, "area_of_both_spins_per_A2": 52.5, "mean_speed_1e5_m_s": 6.91, "states_per_eV_and_atom": 0.872}}, "mean_rho_lambda": {"range_across_methods_as_percent_of_their_mean": 8.5, "over_copper's_in_the_same_functional": {"r²SCAN": 0.887, "PBEsol": 0.872, "RPBE": 0.852, "r²SCAN with spin–orbit coupling": 0.901, "LAK": 0.89, "TASK": 0.89, "HSE06": 0.94, "r²SCAN in VASP": 0.886}}, "sheets_in_r²SCAN_at_0_K_with_at_least_1_percent_of_the_area": [{"copies": 1, "form": "closed, around holes", "percent_of_the_area": 34.0, "mean_speed_1e5_m_s": 9.24}, {"copies": 1, "form": "open", "percent_of_the_area": 30.0, "mean_speed_1e5_m_s": 2.56}, {"copies": 1, "form": "closed, around holes", "percent_of_the_area": 25.0, "mean_speed_1e5_m_s": 8.42}, {"copies": 1, "form": "closed, around holes", "percent_of_the_area": 8.6, "mean_speed_1e5_m_s": 9.07}, {"copies": 1, "form": "closed, around holes", "percent_of_the_area": 1.6, "mean_speed_1e5_m_s": 3.02}, {"copies": 1, "form": "closed, around holes", "percent_of_the_area": 1.1, "mean_speed_1e5_m_s": 3.33}], "percent_of_the_projected_states_within_0.1_eV_of_the_Fermi_level_in_r²SCAN": {"Ru s": 1, "Ru p": 1, "Ru d": 89, "Ga s": 1, "Ga p": 7, "Ga d": 1}, "notes_on_the_results": {"doubts": ["In HSE06 the program warned of a possible lower state, with a gap or unpaired spins, though true metals can get that warning too. A search of the primitive cell found one 1.7 meV an atom lower, with moments of up to 0.18 µB. All other HSE06 values here are of the higher state. In HSE06 the lower one's mean ρλ is 6.49e-16 Ω m², or 1.05 times the higher one's. Hybrids tend to overstate metals' magnetism, and no finer mesh was tried, so the real crystal may have no such state."]}, "run_times": ["r²SCAN relaxation of the crystal, with a search for lower electronic states, in our DFT code (2 atoms): 27 s on 32 vCPUs (Intel Xeon).", "PBEsol relaxation of the crystal, with a search for lower electronic states, in our DFT code (2 atoms): 21 s on 32 vCPUs (Intel Xeon).", "RPBE relaxation of the crystal, with a search for lower electronic states, in our DFT code (2 atoms): 24 s on 32 vCPUs (Intel Xeon).", "r²SCAN Fermi surface, in our DFT code (2 atoms): 5 s on 16 vCPUs (AMD EPYC).", "PBEsol Fermi surface, in our DFT code (2 atoms): 4 s on 16 vCPUs (AMD EPYC).", "RPBE Fermi surface, in our DFT code (2 atoms): 10 s on 16 vCPUs (Intel Xeon).", "r²SCAN with spin–orbit coupling Fermi surface, in our DFT code (2 atoms): 17 s on 16 vCPUs (Intel Xeon).", "LAK Fermi surface, in our DFT code (2 atoms): 14 s on 16 vCPUs (Intel Xeon).", "TASK Fermi surface, in our DFT code (2 atoms): 17 s on 16 vCPUs (Intel Xeon).", "HSE06 Fermi surface, in our DFT code (2 atoms): 23 s on 16 vCPUs (Intel Xeon).", "HSE06 Fermi surface after a search for lower electronic states, in our DFT code (2 atoms): 44 s on 16 vCPUs (AMD EPYC)."]}